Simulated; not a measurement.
{"material": "F-43m YNiBi(110) on F-43m LiZnP(110)", "family": "junctions of semiconductors and insulators", "design": {"substrate": "LiZnP", "film": "YNiBi", "fit": 1}, "method": "One abrupt interface between two stoichiometric slabs in vacuum, at 0 K, with the film strained to the substrate. Indices are on the axes of each space group's standard setting. Each crystal was relaxed beforehand in r²SCAN+rVV10 in VASP. The learned potential PET-MAD ranked its faces and endings, and with D3 chose the arrangement, and but for magnetic metals and some other magnets set the film's thinning and inner displacements and each slab's far face, which DFT holds as they are. r²SCAN+rVV10 in our DFT code (PAW, 480 eV, dipole correction) relaxed up to 6 Å on each side of the interface, and the same atoms of each slab alone, for up to three pairs of endings. The values are those of the pair with the highest work of separation less the cost of its two cuts, which is the potential's less what the bare slabs gain in DFT. Band edges are those of the unstrained bulk crystals in HSE06, plus any spin–orbit shift from r²SCAN in VASP, lined up by the atoms' potentials in each slab's middle, and followed to the interface along any field there.", "check_against_measurements": {"summary": "The valence offsets were compared with published measurements on 103 pairs, whatever face was measured, and the conduction offsets on 40, many of them derived from measured gaps. They were 0.91 and 0.93 eV off (root mean square). Half of the valence offsets were within 0.38 eV, but 19 missed by over 1 eV, and the worst by 3.9 eV. Sorted afterwards, those with a face that is said to be made neutral by a partly filled plane, or with a warning of a field, did no better than predicting no change, and those with a gap of over 6 eV were about 1.2 eV off. The work and the dipole are unchecked. About a fifth of the library was added after this comparison: most of its magnets, ordered alloys and semimetals, every crystal of over 24 atoms, and those with Pr, Nd or a noble gas.", "properties": {"valence offset": {"bar": "missed, with a mean error in a change of 0.92 eV, against a bar of 0.35 and 1.76 for predicting no change", "least_change_taken_as_resolved": "0.95 eV"}, "conduction offset": {"bar": "missed, with a mean error in a change of 0.70 eV, against a bar of 0.35 and 1.42 for predicting no change", "least_change_taken_as_resolved": "0.95 eV"}}}, "known_limit": "Our DFT code often warns that a k-mesh, which is shifted off Γ, lacks the crystal's symmetry. For 107 bulk crystals with that warning, the HSE06 gaps were within 0.1 eV of VASP's. Its effect on the slabs is untested.", "warnings": ["Spin–orbit coupling may close or invert YNiBi's gap, which these edges don't allow for, so they may be out by a few tenths of an eV.", "Nothing tests how far the two crystals would react in time, or whether this interface could be grown. Other faces, endings or oxygen contents can give very different values."], "substrate": {"formula": "LiZnP", "space_group": "F-43m", "lattice_lengths_A": [5.689, 5.689, 5.689], "face": "(110)", "cells_in_the_ending": 1, "outer_planes_before_relaxing": "LiZnP, LiZnP at 2.0 Å", "on_the_relaxed_bare_face": "each element's outermost atom lies at a depth of 0.0 Å for Li, 0.2 Å for P and 0.7 Å for Zn", "hse06_gap_eV": 1.85, "r2scan_rvv10_gap_without_spin_orbit_coupling_eV": 1.52, "spin_orbit_coupling_included": true, "bare_ionisation_energy_eV": 4.46, "bare_electron_affinity_eV": 2.61}, "film": {"formula": "YNiBi", "space_group": "F-43m", "lattice_lengths_A": [6.427, 6.427, 6.427], "face": "(110)", "cells_in_the_ending": 1, "outer_planes_before_relaxing": "YNiBi, YNiBi at 2.3 Å", "on_the_relaxed_bare_face": "each element's outermost atom lies at a depth of 0.0 Å for Bi, 0.2 Å for Y and 0.4 Å for Ni", "note": "The lattice lengths are the unstrained crystal's, and the bare levels the strained film's.", "hse06_gap_eV": 0.22, "r2scan_rvv10_gap_without_spin_orbit_coupling_eV": 0.3, "spin_orbit_coupling_included": true, "bare_ionisation_energy_eV": 3.7, "bare_electron_affinity_eV": 3.48}, "fit": "3 cells of YNiBi(110) on 4 of LiZnP(110), with [1-1-2] along [1-10], in 91.6 Å² and 222 atoms; the film is strained by +2.2% and +2.2% in the plane and −1.4% along its normal", "values": {"valence_offset_eV": 0.81, "conduction_offset_eV": -0.82, "work_of_separation_J_per_m2": 1.09, "shortest_distance_across_A": 2.3, "interface_dipole_eV": 0.06, "alignment": "straddling (type I), with the lower conduction edge in YNiBi and the higher valence edge in YNiBi"}, "standard_errors": {}, "definitions": {"valence_offset_eV": "The film's valence edge less the substrate's.", "conduction_offset_eV": "The film's conduction edge less the substrate's.", "work_of_separation_J_per_m2": "The energy to part the interface into two relaxed slabs, with the film still strained.", "shortest_distance_across_A": "The shortest distance between an atom of the substrate and one of the film.", "interface_dipole_eV": "How far joining raises the film's levels against the substrate's, from where a common vacuum level puts them."}, "search": ["the learned potential PET-MAD, with D3's dispersion, relaxed 32 placings, and has a work of separation of 1.16 J/m² for this one", "LiZnP ends, before relaxing and in one cell of its face, in LiZnP, LiZnP at 2.0 Å", "YNiBi ends, before relaxing and in one cell of its face, in YNiBi, YNiBi at 2.3 Å"], "other_endings": [], "bonding": "shortest distance across 2.30 Å (Ni–P, the film's atom first); contacts within 1.17 times their covalent radii and 0.7 Å of both atoms' shortest: Ni–P 2.2 per nm² at 2.30–2.35 Å, Ni–Zn 2.2 per nm² at 2.47–2.54 Å, Bi–Li 2.2 per nm² at 2.74–2.99 Å, Y–Li 2.2 per nm² at 2.78–2.92 Å, Y–P 4.4 per nm² at 2.80–3.18 Å, Ni–Li 2.2 per nm² at 2.80–2.86 Å, Bi–Zn 2.2 per nm² at 2.93–2.98 Å, Y–Zn 3.3 per nm² at 3.12 Å", "structure": {"cell_A": [[8.046, 0.0, 0.0], [0.0, 11.379, 0.0], [0.0, 0.0, 56.0]], "symbols": "Li Zn P Li Zn P Li Zn P Li Zn P Li Zn P Li Zn P Li Zn P Li Zn P Li Zn P Li Zn P Li Zn P Li Zn P Li Zn P Li Zn P Li Zn P Li Zn P Li Zn P Li Zn P Li Zn P Li Zn P Li Zn P Li Zn P Li Zn P Li Zn P Li Zn P Li Zn P Li Zn P Li Zn P Li Zn P Li Zn P Li Zn P Li Zn P Li Zn P Li Zn P Li Zn P Li Zn P Li Zn P Li Zn P Li Zn P Li Zn P Li Zn P Li Zn P Li Zn P Li Zn P Y Ni Bi Y Ni Bi Y Ni Bi Y Ni Bi Y Ni Bi Y Ni Bi Y Ni Bi Y Ni Bi Y Ni Bi Y Ni Bi Y Ni Bi Y Ni Bi Y Ni Bi Y Ni Bi Y Ni Bi Y Ni Bi Y Ni Bi Y Ni Bi Y Ni Bi Y Ni Bi Y Ni Bi Y Ni Bi Y Ni Bi Y Ni Bi Y Ni Bi Y Ni Bi Y Ni Bi Y Ni Bi Y Ni Bi Y Ni Bi", "substrate_atoms": 132, "positions_from_the_learned_potential_A": [[0.0, 11.31, 6.52], [0.0, 2.5, 7.15], [2.01, 1.41, 6.71], [2.01, 2.89, 8.8], [2.01, 0.05, 8.7], [0.0, 4.3, 8.7], [0.0, 11.37, 10.74], [0.0, 2.83, 10.75], [2.01, 1.42, 10.76], [2.01, 2.84, 12.75], [2.01, 0.0, 12.75], [0.0, 4.27, 12.75], [0.0, 0.0, 14.76], [0.0, 2.84, 14.76], [2.01, 1.42, 14.76], [2.01, 2.84, 16.77], [2.01, 0.0, 16.77], [0.0, 4.27, 16.77], [0.0, 0.0, 18.78], [0.0, 2.84, 18.78], [2.01, 1.42, 18.78], [2.01, 2.84, 20.79], [2.01, 0.0, 20.79], [0.0, 4.27, 20.79], [8.03, 0.0, 22.78], [0.02, 2.86, 22.79], [2.0, 1.4, 22.78], [2.05, 2.75, 24.82], [2.01, 11.37, 24.8], [0.04, 4.29, 24.8], [7.95, 0.13, 26.52], [0.24, 2.85, 26.73], [2.02, 1.25, 26.83], [0.0, 5.63, 6.52], [0.0, 8.19, 7.15], [2.01, 7.1, 6.71], [2.01, 8.58, 8.8], [2.01, 5.74, 8.7], [0.0, 9.99, 8.7], [0.0, 5.68, 10.74], [0.0, 8.52, 10.75], [2.01, 7.11, 10.76], [2.01, 8.53, 12.75], [2.01, 5.69, 12.75], [0.0, 9.96, 12.75], [0.0, 5.69, 14.76], [0.0, 8.53, 14.76], [2.01, 7.11, 14.76], [2.01, 8.53, 16.77], [2.01, 5.69, 16.77], [0.0, 9.96, 16.77], [0.0, 5.69, 18.78], [0.0, 8.53, 18.78], [2.01, 7.11, 18.78], [2.01, 8.53, 20.79], [2.01, 5.69, 20.79], [0.0, 9.96, 20.79], [0.01, 5.7, 22.79], [8.02, 8.52, 22.77], [2.02, 7.14, 22.82], [1.98, 8.6, 24.79], [2.02, 5.7, 24.79], [8.0, 9.94, 24.8], [0.02, 5.77, 26.8], [7.88, 8.49, 26.76], [2.07, 7.36, 26.95], [4.02, 11.31, 6.52], [4.02, 2.5, 7.15], [6.04, 1.41, 6.71], [6.04, 2.89, 8.8], [6.04, 0.05, 8.7], [4.02, 4.3, 8.7], [4.02, 11.37, 10.74], [4.02, 2.83, 10.75], [6.04, 1.42, 10.76], [6.03, 2.84, 12.75], [6.03, 0.0, 12.75], [4.02, 4.27, 12.75], [4.02, 0.0, 14.76], [4.02, 2.84, 14.76], [6.03, 1.42, 14.76], [6.03, 2.84, 16.77], [6.03, 0.0, 16.77], [4.02, 4.27, 16.77], [4.02, 0.0, 18.78], [4.02, 2.84, 18.78], [6.03, 1.42, 18.78], [6.03, 2.84, 20.79], [6.03, 0.0, 20.79], [4.02, 4.27, 20.79], [4.03, 0.03, 22.76], [4.0, 2.84, 22.78], [6.04, 1.47, 22.82], [6.05, 2.86, 24.92], [6.03, 0.06, 24.79], [3.98, 4.21, 24.78], [4.33, 11.25, 27.15], [3.93, 2.92, 27.01], [6.2, 1.56, 27.01], [4.02, 5.63, 6.52], [4.02, 8.19, 7.15], [6.04, 7.1, 6.71], [6.04, 8.58, 8.8], [6.04, 5.74, 8.7], [4.02, 9.99, 8.7], [4.02, 5.68, 10.74], [4.02, 8.52, 10.75], [6.04, 7.11, 10.76], [6.03, 8.53, 12.75], [6.03, 5.69, 12.75], [4.02, 9.96, 12.75], [4.02, 5.69, 14.76], [4.02, 8.53, 14.76], [6.03, 7.11, 14.76], [6.03, 8.53, 16.77], [6.03, 5.69, 16.77], [4.02, 9.96, 16.77], [4.02, 5.69, 18.78], [4.02, 8.53, 18.78], [6.03, 7.11, 18.78], [6.03, 8.53, 20.79], [6.03, 5.69, 20.79], [4.02, 9.96, 20.79], [4.01, 5.68, 22.78], [4.05, 8.54, 22.79], [6.03, 7.08, 22.77], [6.07, 8.48, 24.74], [5.98, 5.62, 24.77], [4.06, 10.06, 24.8], [3.93, 5.44, 26.78], [4.08, 8.36, 26.36], [5.92, 6.96, 26.75], [4.98, 10.8, 49.31], [2.27, 0.35, 49.17], [2.37, 8.95, 49.48], [0.98, 10.81, 47.14], [6.36, 0.4, 47.15], [3.69, 1.35, 47.12], [5.01, 10.81, 44.87], [2.34, 0.39, 44.87], [2.35, 8.93, 44.87], [0.99, 10.81, 42.63], [6.36, 0.39, 42.63], [3.69, 1.34, 42.63], [5.01, 10.81, 40.39], [2.34, 0.39, 40.39], [2.35, 8.93, 40.39], [0.99, 10.81, 38.15], [6.36, 0.39, 38.15], [3.69, 1.34, 38.15], [5.01, 10.81, 35.91], [2.34, 0.39, 35.91], [2.35, 8.93, 35.91], [0.96, 10.79, 33.66], [6.38, 0.39, 33.68], [3.67, 1.32, 33.71], [5.04, 10.78, 31.5], [2.29, 0.37, 31.51], [2.35, 8.91, 31.31], [1.12, 10.98, 29.14], [6.37, 0.51, 29.05], [3.82, 1.43, 29.57], [7.66, 7.0, 49.31], [4.96, 7.94, 49.17], [5.05, 5.15, 49.48], [3.66, 7.02, 47.14], [1.0, 7.98, 47.15], [6.38, 8.93, 47.12], [7.69, 7.02, 44.87], [5.02, 7.98, 44.87], [5.03, 5.13, 44.87], [3.67, 7.02, 42.63], [1.0, 7.98, 42.63], [6.37, 8.93, 42.63], [7.69, 7.02, 40.39], [5.02, 7.98, 40.39], [5.03, 5.13, 40.39], [3.67, 7.02, 38.15], [1.0, 7.98, 38.15], [6.37, 8.93, 38.15], [7.69, 7.02, 35.91], [5.02, 7.98, 35.91], [5.03, 5.13, 35.91], [3.66, 7.03, 33.65], [1.0, 7.96, 33.62], [6.39, 8.89, 33.67], [7.74, 7.03, 31.28], [5.08, 7.97, 31.42], [5.04, 5.14, 31.45], [3.85, 6.98, 29.14], [1.08, 8.12, 28.92], [6.48, 9.19, 29.18], [2.3, 3.21, 49.31], [7.64, 4.15, 49.17], [7.73, 1.36, 49.48], [6.34, 3.23, 47.14], [3.68, 4.19, 47.15], [1.01, 5.14, 47.12], [2.33, 3.23, 44.87], [7.71, 4.18, 44.87], [7.71, 1.34, 44.87], [6.35, 3.23, 42.63], [3.68, 4.18, 42.63], [1.0, 5.13, 42.63], [2.33, 3.23, 40.39], [7.71, 4.18, 40.39], [7.71, 1.34, 40.39], [6.35, 3.23, 38.15], [3.68, 4.18, 38.15], [1.0, 5.13, 38.15], [2.33, 3.23, 35.91], [7.71, 4.18, 35.91], [7.71, 1.34, 35.91], [6.34, 3.21, 33.68], [3.69, 4.21, 33.71], [0.97, 5.16, 33.67], [2.29, 3.24, 31.54], [7.68, 4.17, 31.44], [7.66, 1.37, 31.37], [6.28, 3.4, 29.11], [3.69, 4.15, 29.25], [1.07, 4.92, 29.19]], "relaxed_positions_A": [[0.0, 11.31, 6.52], [0.0, 2.5, 7.15], [2.01, 1.41, 6.71], [2.01, 2.89, 8.8], [2.01, 0.05, 8.7], [0.0, 4.3, 8.7], [0.0, 11.37, 10.74], [0.0, 2.83, 10.75], [2.01, 1.42, 10.76], [2.01, 2.84, 12.75], [2.01, 0.0, 12.75], [0.0, 4.27, 12.75], [0.0, 0.0, 14.76], [0.0, 2.84, 14.76], [2.01, 1.42, 14.76], [2.01, 2.84, 16.77], [2.01, 0.0, 16.77], [0.0, 4.27, 16.77], [0.0, 0.0, 18.78], [0.0, 2.84, 18.78], [2.01, 1.42, 18.78], [2.01, 2.84, 20.79], [2.01, 0.0, 20.79], [0.0, 4.27, 20.79], [8.04, -0.0, 22.8], [0.03, 2.85, 22.82], [2.01, 1.4, 22.8], [2.07, 2.73, 24.87], [2.04, 11.36, 24.84], [0.06, 4.28, 24.83], [7.97, 0.13, 26.55], [0.25, 2.85, 26.82], [2.05, 1.24, 26.91], [0.0, 5.63, 6.52], [0.0, 8.19, 7.15], [2.01, 7.1, 6.71], [2.01, 8.58, 8.8], [2.01, 5.74, 8.7], [0.0, 9.99, 8.7], [0.0, 5.68, 10.74], [0.0, 8.52, 10.75], [2.01, 7.11, 10.76], [2.01, 8.53, 12.75], [2.01, 5.69, 12.75], [0.0, 9.96, 12.75], [0.0, 5.69, 14.76], [0.0, 8.53, 14.76], [2.01, 7.11, 14.76], [2.01, 8.53, 16.77], [2.01, 5.69, 16.77], [0.0, 9.96, 16.77], [0.0, 5.69, 18.78], [0.0, 8.53, 18.78], [2.01, 7.11, 18.78], [2.01, 8.53, 20.79], [2.01, 5.69, 20.79], [0.0, 9.96, 20.79], [0.02, 5.68, 22.81], [8.04, 8.52, 22.78], [2.03, 7.14, 22.82], [1.98, 8.6, 24.81], [2.03, 5.7, 24.81], [8.02, 9.94, 24.82], [0.03, 5.77, 26.85], [7.9, 8.48, 26.8], [2.09, 7.36, 26.94], [4.02, 11.31, 6.52], [4.02, 2.5, 7.15], [6.04, 1.41, 6.71], [6.04, 2.89, 8.8], [6.04, 0.05, 8.7], [4.02, 4.3, 8.7], [4.02, 11.37, 10.74], [4.02, 2.83, 10.75], [6.04, 1.42, 10.76], [6.03, 2.84, 12.75], [6.03, 0.0, 12.75], [4.02, 4.27, 12.75], [4.02, 0.0, 14.76], [4.02, 2.84, 14.76], [6.03, 1.42, 14.76], [6.03, 2.84, 16.77], [6.03, 0.0, 16.77], [4.02, 4.27, 16.77], [4.02, 0.0, 18.78], [4.02, 2.84, 18.78], [6.03, 1.42, 18.78], [6.03, 2.84, 20.79], [6.03, 0.0, 20.79], [4.02, 4.27, 20.79], [4.04, 0.02, 22.77], [4.01, 2.84, 22.8], [6.05, 1.47, 22.82], [6.06, 2.85, 24.94], [6.06, 0.06, 24.8], [3.99, 4.22, 24.77], [4.31, 11.26, 27.13], [3.98, 2.95, 27.04], [6.2, 1.54, 27.02], [4.02, 5.63, 6.52], [4.02, 8.19, 7.15], [6.04, 7.1, 6.71], [6.04, 8.58, 8.8], [6.04, 5.74, 8.7], [4.02, 9.99, 8.7], [4.02, 5.68, 10.74], [4.02, 8.52, 10.75], [6.04, 7.11, 10.76], [6.03, 8.53, 12.75], [6.03, 5.69, 12.75], [4.02, 9.96, 12.75], [4.02, 5.69, 14.76], [4.02, 8.53, 14.76], [6.03, 7.11, 14.76], [6.03, 8.53, 16.77], [6.03, 5.69, 16.77], [4.02, 9.96, 16.77], [4.02, 5.69, 18.78], [4.02, 8.53, 18.78], [6.03, 7.11, 18.78], [6.03, 8.53, 20.79], [6.03, 5.69, 20.79], [4.02, 9.96, 20.79], [4.02, 5.68, 22.8], [4.06, 8.53, 22.79], [6.04, 7.08, 22.77], [6.09, 8.47, 24.75], [6.0, 5.62, 24.79], [4.09, 10.05, 24.8], [3.97, 5.42, 26.79], [4.11, 8.34, 26.36], [5.94, 6.96, 26.75], [4.93, 10.78, 49.32], [2.23, 0.33, 49.17], [2.32, 8.93, 49.49], [0.93, 10.79, 47.14], [6.32, 0.38, 47.16], [3.65, 1.33, 47.13], [4.96, 10.79, 44.88], [2.3, 0.37, 44.88], [2.3, 8.91, 44.87], [0.94, 10.79, 42.63], [6.32, 0.37, 42.63], [3.64, 1.32, 42.63], [4.96, 10.79, 40.39], [2.3, 0.37, 40.39], [2.3, 8.91, 40.39], [0.94, 10.79, 38.15], [6.32, 0.37, 38.15], [3.64, 1.32, 38.15], [4.96, 10.79, 35.91], [2.3, 0.37, 35.91], [2.3, 8.91, 35.91], [0.93, 10.78, 33.65], [6.33, 0.36, 33.68], [3.64, 1.31, 33.7], [4.99, 10.74, 31.52], [2.26, 0.36, 31.48], [2.31, 8.87, 31.32], [1.04, 10.91, 29.18], [6.29, 0.53, 29.08], [3.76, 1.46, 29.61], [7.62, 6.99, 49.32], [4.91, 7.92, 49.17], [5.0, 5.14, 49.49], [3.62, 7.0, 47.14], [0.95, 7.96, 47.16], [6.33, 8.91, 47.13], [7.64, 7.0, 44.88], [4.98, 7.96, 44.88], [4.98, 5.12, 44.87], [3.62, 7.0, 42.63], [0.95, 7.96, 42.63], [6.32, 8.91, 42.63], [7.64, 7.0, 40.39], [4.98, 7.96, 40.39], [4.98, 5.12, 40.39], [3.62, 7.0, 38.15], [0.95, 7.96, 38.15], [6.32, 8.91, 38.15], [7.64, 7.0, 35.91], [4.98, 7.96, 35.91], [4.98, 5.12, 35.91], [3.62, 7.01, 33.65], [0.96, 7.96, 33.63], [6.34, 8.87, 33.67], [7.69, 7.0, 31.3], [5.02, 7.94, 31.45], [4.98, 5.11, 31.48], [3.82, 6.93, 29.13], [1.04, 8.05, 28.93], [6.39, 9.17, 29.22], [2.25, 3.19, 49.32], [7.59, 4.13, 49.17], [7.69, 1.34, 49.49], [6.3, 3.21, 47.14], [3.64, 4.17, 47.16], [0.97, 5.12, 47.13], [2.28, 3.21, 44.88], [7.66, 4.17, 44.88], [7.66, 1.32, 44.87], [6.3, 3.21, 42.63], [3.64, 4.17, 42.63], [0.96, 5.12, 42.63], [2.28, 3.21, 40.39], [7.66, 4.17, 40.39], [7.66, 1.32, 40.39], [6.3, 3.21, 38.15], [3.64, 4.17, 38.15], [0.96, 5.12, 38.15], [2.28, 3.21, 35.91], [7.66, 4.17, 35.91], [7.66, 1.32, 35.91], [6.3, 3.2, 33.69], [3.64, 4.18, 33.73], [0.92, 5.15, 33.69], [2.2, 3.24, 31.58], [7.63, 4.18, 31.47], [7.61, 1.36, 31.41], [6.26, 3.39, 29.12], [3.68, 4.13, 29.26], [1.04, 4.91, 29.24]], "largest_force_eV_per_A": 0.032}, "run_times": ["structure search with the learned potential PET-MAD and D3 (222 atoms): 374 s on 16 vCPUs (Intel Xeon).", "r²SCAN+rVV10 potentials and edges of a bulk crystal in our DFT code, 2 runs (3 atoms): 5 to 10 s each on 16 vCPUs (AMD EPYC).", "HSE06 band edges of a bulk crystal in our DFT code, 2 runs (3 atoms): 6 to 12 s each on 16 vCPUs (AMD EPYC).", "r²SCAN+rVV10 relaxation of a slab in our DFT code, 3 runs (90 to 222 atoms): 69 to 824 s each on 16 vCPUs (Intel Xeon).", "r²SCAN+rVV10 single point of a slab in our DFT code, 3 runs (90 to 222 atoms): 30 to 497 s each on 16 vCPUs (AMD EPYC, Intel Xeon)."]}